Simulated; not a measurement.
{"reaction": "Sn(CH3)4 + SiH4 → Sn(SiH3)(CH3)3 + CH4", "what": "Silylation in the gas: the SiH3 of SiH4 takes the place of CH3 on Sn, and that leaves with its H.", "about": "One reaction of two uncharged molecules in the gas. The first is a precursor for atomic layer or chemical vapour deposition, a fragment of one or the product of its earlier exchanges, and the other a co-reactant, etchant, by-product or radical that it may meet. Such reactions run where doses overlap, and are only analogues of those on a surface. The reaction was listed by rule, so the same pair may react faster in another way, and its molecules may never have been made. Each is taken as a monomer, though some, such as BH3 and many of Al's, dimerise. Formulas show which atoms are joined, and no multiple bonds.", "method": {"program": "PySCF 2.15.1, in Gaussian basis sets with density fitting. Elements beyond Kr have scalar-relativistic core potentials, and lighter ones no relativity.", "search": "The learned potential OrbMol-v2 searched each molecule's shapes, conformers and spins. It sought the path from random guesses with the bonds half made, and by drawing the free molecules together, and followed each saddle down on both sides. Isomers of one complex are taken to interconvert freely.", "structures": "The lowest few forms of each molecule and the lowest path's saddles were relaxed in ωB97X-D3(BJ), in def2-TZVP with def2-SVP on C and H. So were that path's intermediates, and the reactants' complex and the deepest one where the potential binds them by over 34 kJ/mol, in one whole spin. That functional also gave the harmonic vibrations (by finite differences), the dipoles, the Mayer bond orders and the Hirshfeld charges, whose free atoms are spherical, spin-restricted Hartree–Fock ones.", "energies": "Single points on those structures in def2-TZVPD, with no counterpoise correction. ωB97M-V is the main method, and each molecule has the spin that is lowest in it. Open shells are unrestricted, and so is a singlet saddle, pair's complex or molecule with a partly filled d shell, where ωB97X-D3(BJ) finds that lower. Those states were tested for stability only in that functional, from which the others start. The d⁰ molecules of Cr, Ru and Os were tested too, unless a doubt says otherwise, but are taken as open shells only where all four functionals prefer that by 8 kJ/mol or more, since exact exchange favours it. Other singlet molecules are restricted and untested. r²SCAN has no exact exchange, and usually puts barriers too low. Spin–orbit coupling is left out, but for the levels of free O, OH and halogen atoms, which are from separate first-order PBE0 runs in our DFT code.", "CCSD(T)": "On restricted Hartree–Fock orbitals with a frozen core, in def2-TZVPP, plus MP2's change on going to def2-QZVPP. It isn't extrapolated to a complete basis. Transition metals' outer s and p shells, and the d shells of Ga to Br and In to I, are correlated in these valence bases with no counterpoise correction, which overbinds their saddles and complexes (by up to 26 kJ/mol, or 39%, in a few tests in MP2).", "thermal_terms": "Ideal gases at 1 bar, of rigid rotors with unscaled harmonic vibrations, each in one conformer. The entropy of modes under about 100 cm⁻¹ is damped by Grimme's formula. All the methods share these terms.", "rates": "Transition-state theory from the free reactants over each saddle, with Eckart's tunnelling. That is in series with their meeting, as hard spheres 5 Å across, and with the products' parting, by detailed balance with such a meeting (or for a single product, with its falling apart at kT/h). They're forward rates, in the limit of high pressure, with any complex in a steady state. An error of 10 kJ/mol changes one eightfold at 300 °C. The shared entropies' error can be tenfold too, and isn't in the spread."}, "known_errors": ["Against measurements on small molecules, ωB97M-V missed three of our five marks. Its reaction enthalpies are off by 7 kJ/mol on average (8%) in 27 cases with no transition metal, which passed, and by 20 (24%) in 14 with one, which missed. Its 16 rates of abstraction are off threefold on average, which passed. Its 12 other rates are off twentyfold, and their changes between like cases by 106%, which missed. The worst are its only two of transition metals: Ti(NMe2)4 with NH3 is ten million times too slow, for no known reason, and Fe(CO)4 with H2, which changes spin, 20,000 times too fast. Its 20 activation energies are off by 7 kJ/mol (42%), which missed. In that order CCSD(T), which lacks that Ti case, is off by 6%, 16%, elevenfold, eightfold and 21%. Four more cases have no calculated rate. Nearly all the rates are of silanes and germanes, and none is of Mo, W, Ru, Rh or Ir, nor of an exchange between centres, a silylation, an addition to an oxo or a transfer of O.", "In 47 random cases with a rate, most of them small, a separate search from other random starts gave one over ten times higher in 1 (2%), by 300,000 times, and over ten times lower in 2.", "DFT refines only the potential's lowest saddle for a stage, unless that fails. "], "molecules": {"Sn(CH3)4": {"spin": "singlet", "reacting_bonds": ["Sn–C 2.14 Å, order 1.02"], "charges_e": ["Sn +0.52"], "dipole_D": 0.0, "symmetry_number": 12}, "SiH4": {"spin": "singlet", "reacting_bonds": ["H–Si 1.48 Å, order 0.96"], "dipole_D": 0.0, "symmetry_number": 12}, "Sn(SiH3)(CH3)3": {"spin": "singlet", "reacting_bonds": ["Sn–Si 2.54 Å, order 0.88"], "charges_e": ["Sn +0.41"], "dipole_D": 0.91, "symmetry_number": 3}, "CH4": {"spin": "singlet", "reacting_bonds": ["H–C 1.10 Å, order 1.00"], "dipole_D": 0.0, "symmetry_number": 12}}, "reaction_enthalpy_at_298_K_kJ_mol": {"ωB97M-V": -37.8, "PW6B95-D3(BJ)": -46.2, "PBE0-D3(BJ)": -49.2, "r²SCAN-D4": -45.9, "CCSD(T)": -36.4, "range": "12.8 kJ/mol, 30% of their mean size", "signs": "agree"}, "of_which_zero_point_kJ_mol": 6.0, "reaction_entropy_at_298_K_J_mol_K": 10.8, "ωB97M-V_reaction_free_energy_at_1_bar_kJ_mol": {"100 °C": -41.6, "200 °C": -42.2, "300 °C": -42.7, "400 °C": -43.2}, "paths": [{"whole_spin": "singlet", "tries": 128, "path": "The lowest found. A lower one may exist.", "stages": [{"saddle_between": "the reactants' complex and the products' complex, by descents on the potential, whose saddle is like this one", "imaginary_mode_cm-1": "1426i", "enthalpy_over_the_free_reactants_at_298_K_kJ_mol": {"ωB97M-V": 274.8, "PW6B95-D3(BJ)": 261.7, "PBE0-D3(BJ)": 246.2, "r²SCAN-D4": 246.3, "CCSD(T)": 278.2, "range": "32.0 kJ/mol, 12% of their mean size", "signs": "agree"}, "of_which_zero_point_kJ_mol": -4.6, "entropy_at_298_K_J_mol_K": -119.0, "parting": ["Sn–C 2.40 Å, order 0.50", "H–Si 2.08 Å, order 0.40"], "forming": ["Sn–Si 3.15 Å, order 0.28", "H–C 1.34 Å, order 0.44"], "other_bonds_between_the_two": ["Sn–H 2.01 Å, order 0.20"], "charge_on_the_first_reactants_atoms_e": 0.3, "structure_Å": "Sn 0.00 0.00 0.00; C -0.14 1.82 -1.07; H 0.46 1.78 -1.98; H 0.20 2.66 -0.43; H -1.19 1.98 -1.35; C -2.18 -0.95 0.29; H -1.87 -1.64 1.09; H -2.97 -1.46 -0.29; H -2.62 -0.04 0.71; C -0.01 0.49 2.09; H -0.09 -0.41 2.72; H 0.94 1.00 2.34; H -0.84 1.17 2.35; C 1.44 -1.53 -0.27; H 0.93 -2.50 -0.24; H 1.94 -1.42 -1.24; H 2.19 -1.49 0.54; Si -0.83 -1.07 -2.84; H -1.54 -0.93 -0.89; H -1.86 -0.46 -3.75; H -0.81 -2.53 -3.24; H 0.48 -0.55 -3.39"}]}], "rates": {"°C": [100, 200, 300, 400], "log10_rate_constant_cm3_per_molecule_and_s": {"ωB97M-V": [-50.3, -42.4, -37.0, -33.2], "PW6B95-D3(BJ)": [-48.5, -40.9, -35.8, -32.2], "PBE0-D3(BJ)": [-46.3, -39.2, -34.4, -31.0], "r²SCAN-D4": [-46.3, -39.2, -34.4, -31.0], "CCSD(T)": [-50.8, -42.7, -37.3, -33.5], "range": [4.5, 3.5, 2.9, 2.5]}, "ωB97M-V_log10_chance_per_collision": [-41.0, -33.0, -27.8, -24.0], "ωB97M-V_limited_at_300_°C_by": "a saddle", "ωB97M-V_tunnelling_factor_at_the_highest_saddle": [6.0, 2.6, 1.8, 1.5]}, "run_times": ["search over shapes, conformers and spins, with the learned potential OrbMol-v2, 4 runs (5 to 17 atoms): 9 to 50 s each on 4 vCPUs (AMD EPYC, Intel Xeon).", "ωB97X-D3(BJ) relaxations and vibrations, and single points in four functionals, in PySCF, 2 runs (17 atoms): 384 to 531 s each on 8 vCPUs (AMD EPYC).", "ωB97X-D3(BJ) relaxations and vibrations, and single points in four functionals, in PySCF, 2 runs (5 atoms): 15 to 24 s each on 4 vCPUs (AMD EPYC).", "search for a reaction's path, with the learned potential OrbMol-v2, 2 runs (22 atoms): 924 to 1,028 s each on 16 vCPUs (AMD EPYC).", "ωB97X-D3(BJ) saddle search and vibrations, and single points in four functionals, in PySCF (22 atoms): 1,021 s on 8 vCPUs (AMD EPYC).", "CCSD(T) in a triple-zeta basis, and MP2 in that and a quadruple-zeta one, in PySCF (22 atoms): 3,657 s on 32 vCPUs (AMD EPYC).", "CCSD(T) in a triple-zeta basis, and MP2 in that and a quadruple-zeta one, in PySCF, 2 runs (17 atoms): 1,132 to 1,463 s each on 16 vCPUs (AMD EPYC, Intel Xeon).", "CCSD(T) in a triple-zeta basis, and MP2 in that and a quadruple-zeta one, in PySCF, 2 runs (5 atoms): 7 to 38 s each on 4 vCPUs (AMD EPYC)."]}